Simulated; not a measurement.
{"material": "Pm-3m YZn(100) on P-3m1 Pd₃P₂S₈(0001)", "family": "metals on semiconductors and insulators", "design": {"substrate": "Pd3P2S8", "film": "YZn", "fit": 1}, "method": "One abrupt interface between two stoichiometric slabs in vacuum, at 0 K, with the film strained to the substrate. Indices are on the axes of each space group's standard setting. Each crystal was relaxed beforehand in r²SCAN+rVV10 in VASP. The learned potential PET-MAD ranked its faces and endings, and with D3 chose the arrangement, and but for magnetic metals and some other magnets set the film's thinning and inner displacements and each slab's far face, which DFT holds as they are. r²SCAN+rVV10 in our DFT code (PAW, 480 eV, dipole correction) relaxed up to 6 Å on each side of the interface, and the same atoms of each slab alone, for up to three pairs of endings. The values are those of the pair with the highest work of separation less the cost of its two cuts, which is the potential's less what the bare slabs gain in DFT. Band edges are those of the unstrained bulk crystals in HSE06, plus any spin–orbit shift from r²SCAN in VASP, lined up by the atoms' potentials in each slab's middle, and followed to the interface along any field there.", "check_against_measurements": {"summary": "The barriers were compared with published measurements on 249 pairs, whatever face was measured and with a pair's two barriers related by its measured gap, and were 0.45 eV off for electrons and 0.53 for holes (root mean square), with the largest misses on wide gaps. Their differences between two substrates under one metal beat predicting none, though for electrons only narrowly without the gaps of over 5 eV, but those between two metals on one substrate didn't: they were 0.44 eV off against 0.38, though 70% of those measured at 0.2 eV or more had the right sign. The works were compared with those of 62 pairs, mostly from liquid drops on ceramics or glass and then raised by 28% (the median by which the solid metals' calculated surface energies exceed their liquids' measured surface tensions), and were 0.76 J/m² too high on average, most of all on nitrides, SiC and diamond, and their differences were worse than predicting none (1.04 against 0.54 J/m²). The dipole is unchecked. Where two metals' barriers were calculated to differ by 0.65 eV or more, the measured difference was typically a third of that, so a ranking of metals is the calculation's, and may not hold in real contacts. The 25 electron barriers that were calculated at 0.6 eV or less, with 1.5 eV or more for holes, were 0.5 eV too low on average. About a fifth of the library was added after this comparison: most of its magnets, ordered alloys and semimetals, every crystal of over 24 atoms, and those with Pr, Nd or a noble gas. Eleven electron barriers with those metals, seven of them Cr's, were then 0.77 eV off, or 0.43 without Cr on BN, which was 2.2 eV too low. Three more were stopped unfinished.", "properties": {"electron barrier": {"bar": "missed, with an error in a change of substrate of 0.63 eV, against a bar of 0.40 and 1.31 for predicting no change", "least_change_taken_as_resolved": "0.65 eV"}, "hole barrier": {"bar": "missed, with an error in a change of substrate of 0.80 eV, against a bar of 0.40 and 1.71 for predicting no change", "least_change_taken_as_resolved": "0.8 eV"}}, "failed": {"a barrier's change between two metals on one substrate": "an error of 0.44 eV, against a bar of 0.40 and 0.38 for predicting no change", "work of separation": "an error in a change of 1.04 J/m², against a bar of 0.45 and 0.54 for predicting no change"}}, "known_limit": "Against measurements of liquid metals on crystals with a gap, this method's works of separation did worse than predicting no change. They are those of ideal, clean faces, and can be many times the measured ones, above all on diamond, SiC and nitrides.", "warnings": ["Nothing tests how far the two crystals would react in time, or whether this interface could be grown. Other faces, endings or oxygen contents can give very different values."], "caution": "Some of these results are doubtful; see the notes after them.", "substrate": {"formula": "Pd3P2S8", "space_group": "P-3m1", "lattice_lengths_A": [6.863, 6.863, 7.261], "face": "(0001)", "cells_in_the_ending": 1, "outer_planes_before_relaxing": "S, P at 1.9 Å, S₃ at 3.0 Å", "on_the_relaxed_bare_face": "each element's outermost atom lies at a depth of 0.0 Å for S, 1.9 Å for P and 4.3 Å for Pd", "hse06_gap_eV": 2.52, "r2scan_rvv10_gap_without_spin_orbit_coupling_eV": 1.69, "spin_orbit_coupling_included": true, "bare_ionisation_energy_eV": 7.01, "bare_electron_affinity_eV": 4.49}, "film": {"formula": "YZn", "space_group": "Pm-3m", "lattice_lengths_A": [3.553, 3.553, 3.553], "face": "(100)", "cells_in_the_ending": 1, "outer_planes_before_relaxing": "Zn, Y at 1.8 Å", "on_the_relaxed_bare_face": "each element's outermost atom lies at a depth of 0.0 Å for Zn and 1.5 Å for Y", "note": "The lattice lengths are the unstrained crystal's, and the bare levels the strained film's.", "bare_work_function_eV": 4.25}, "fit": "10 cells of YZn(100) on 3 of Pd₃P₂S₈(0001), with [001] along [11-20], in 122.4 Å² and 197 atoms; the film is strained by +0.4% and −3.4% in the plane and +1.5% along its normal", "values": {"electron_barrier_eV": 0.89, "hole_barrier_eV": 1.64, "work_of_separation_J_per_m2": 2.19, "shortest_distance_across_A": 2.19, "interface_dipole_eV": -1.13}, "standard_errors": {}, "definitions": {"electron_barrier_eV": "The substrate's conduction edge less the Fermi level.", "hole_barrier_eV": "The Fermi level less the substrate's valence edge.", "work_of_separation_J_per_m2": "The energy to part the interface into two relaxed slabs, with the film still strained.", "shortest_distance_across_A": "The shortest distance between an atom of the substrate and one of the film.", "interface_dipole_eV": "How far joining raises the film's levels against the substrate's, from where a common vacuum level puts them."}, "search": ["the learned potential PET-MAD, with D3's dispersion, relaxed 32 placings of 2 pairs of endings, and has a work of separation of 0.59 J/m² for this one", "Pd₃P₂S₈ ends, before relaxing and in one cell of its face, in S, P at 1.9 Å, S₃ at 3.0 Å", "YZn ends, before relaxing and in one cell of its face, in Zn, Y at 1.8 Å"], "other_endings": [], "bonding": "shortest distance across 2.19 Å (Zn–S, the film's atom first); contacts within 1.17 times their covalent radii and 0.7 Å of both atoms' shortest: Zn–S 9.8 per nm² at 2.19–2.61 Å, Zn–P 4.9 per nm² at 2.37–2.63 Å, Y–S 9.8 per nm² at 2.56–2.76 Å, Zn–Pd 2.5 per nm² at 2.58–2.80 Å, Y–P 3.3 per nm² at 2.76–2.82 Å", "structure": {"cell_A": [[6.863, 0.0, 0.0], [-3.432, 17.831, 0.0], [0.0, 0.0, 50.4]], "symbols": "S P S S S Pd Pd Pd S S S P S S P S S S Pd Pd Pd S S S P S S P S S S Pd Pd Pd S S S P S S P S S S Pd Pd Pd S S S P S S P S S S Pd Pd Pd S S S P S S P S S S Pd Pd Pd S S S P S S P S S S Pd Pd Pd S S S P S S P S S S Pd Pd Pd S S S P S S P S S S Pd Pd Pd S S S P S Y Zn Y Zn Y Zn Y Zn Y Zn Y Zn Y Zn Y Zn Y Zn Y Zn Y Zn Y Zn Y Zn Y Zn Y Zn Y Zn Y Zn Y Zn Y Zn Y Zn Y Zn Y Zn Y Zn Y Zn Y Zn Y Zn Y Zn Y Zn Y Zn Y Zn Y Zn Y Zn Y Zn Y Zn Y Zn Y Zn Y Zn Y Zn Y Zn Y Zn", "substrate_atoms": 117, "positions_from_the_learned_potential_A": [[3.43, 1.98, 7.01], [3.43, 1.99, 8.91], [3.43, 3.82, 9.98], [1.84, 1.07, 9.98], [5.02, 1.07, 9.98], [5.15, 2.98, 11.34], [1.71, 2.98, 11.33], [-0.0, 5.94, 11.33], [0.0, 2.13, 12.68], [1.58, 4.88, 12.68], [5.28, 4.88, 12.69], [-0.0, 3.96, 13.75], [3.43, 1.98, 14.27], [-0.0, 3.96, 15.65], [3.43, 1.98, 16.18], [3.43, 3.81, 17.23], [1.85, 1.07, 17.23], [5.02, 1.07, 17.23], [5.15, 2.97, 18.59], [1.72, 2.97, 18.59], [-0.0, 5.94, 18.59], [-0.0, 2.13, 19.95], [1.59, 4.88, 19.95], [5.28, 4.88, 19.95], [-0.0, 3.96, 21.01], [3.43, 1.98, 21.53], [-0.0, 3.96, 22.91], [3.43, 1.98, 23.44], [3.47, 3.79, 24.55], [1.88, 1.04, 24.56], [5.02, 1.08, 24.55], [5.14, 2.95, 25.93], [1.78, 2.94, 25.89], [0.0, 5.99, 25.89], [0.05, 2.07, 27.32], [1.7, 4.93, 27.19], [5.28, 4.91, 27.35], [0.11, 3.99, 28.09], [0.37, 4.19, 30.14], [-0.0, 7.92, 7.01], [0.0, 7.93, 8.91], [0.0, 9.76, 9.98], [5.27, 7.01, 9.98], [1.59, 7.01, 9.98], [1.72, 8.92, 11.34], [5.14, 8.92, 11.33], [3.43, 11.89, 11.33], [3.43, 8.07, 12.68], [-1.85, 10.82, 12.68], [1.84, 10.82, 12.69], [3.43, 9.91, 13.75], [-0.0, 7.92, 14.27], [3.43, 9.91, 15.65], [-0.0, 7.92, 16.18], [-0.0, 9.76, 17.23], [5.28, 7.01, 17.23], [1.59, 7.01, 17.23], [1.72, 8.92, 18.59], [5.15, 8.92, 18.59], [3.43, 11.89, 18.59], [3.43, 8.07, 19.95], [-1.85, 10.82, 19.95], [1.85, 10.82, 19.95], [3.43, 9.91, 21.01], [-0.0, 7.92, 21.53], [3.43, 9.91, 22.91], [-0.0, 7.92, 23.44], [-0.07, 9.75, 24.54], [5.26, 7.04, 24.56], [1.57, 7.0, 24.5], [1.62, 8.88, 25.86], [5.12, 8.92, 25.95], [3.39, 11.93, 25.9], [3.35, 8.02, 27.29], [-1.94, 10.85, 27.43], [1.67, 10.87, 27.15], [3.21, 9.91, 28.11], [2.61, 9.83, 30.13], [3.43, 13.87, 7.01], [3.43, 13.87, 8.91], [3.43, 15.7, 9.98], [1.84, 12.96, 9.98], [-1.85, 12.96, 9.98], [-1.71, 14.86, 11.34], [1.71, 14.86, 11.33], [3.43, 0.0, 11.33], [0.0, 14.02, 12.68], [1.58, 16.77, 12.68], [-1.59, 16.77, 12.69], [-0.0, 15.85, 13.75], [3.43, 13.87, 14.27], [-0.0, 15.85, 15.65], [3.43, 13.87, 16.18], [3.43, 15.7, 17.23], [1.85, 12.95, 17.23], [-1.85, 12.95, 17.23], [-1.72, 14.86, 18.59], [1.72, 14.86, 18.59], [-0.0, 17.83, 18.59], [-0.0, 14.02, 19.95], [1.59, 16.77, 19.95], [-1.59, 16.77, 19.95], [-0.0, 15.85, 21.01], [3.43, 13.87, 21.53], [-0.0, 15.85, 22.91], [3.43, 13.87, 23.44], [3.46, 15.7, 24.52], [1.85, 12.95, 24.49], [-1.86, 12.95, 24.56], [-1.73, 14.84, 25.91], [1.77, 14.83, 25.86], [3.47, 0.02, 25.92], [0.03, 13.92, 27.21], [1.7, 16.77, 27.25], [-1.56, 16.76, 27.37], [0.11, 15.77, 28.08], [0.39, 15.5, 30.12], [0.47, 16.95, 43.39], [5.62, 0.91, 41.72], [0.47, 16.96, 39.86], [5.62, 0.91, 38.08], [0.48, 16.96, 36.27], [5.6, 0.93, 34.46], [0.47, 16.97, 32.47], [5.84, 0.77, 30.93], [-2.96, 16.95, 43.39], [2.19, 0.91, 41.72], [-2.96, 16.96, 39.86], [2.19, 0.91, 38.08], [-2.96, 16.96, 36.27], [2.21, 0.93, 34.46], [-2.97, 16.97, 32.81], [1.98, 0.85, 30.96], [3.9, 2.69, 43.39], [5.62, 4.48, 41.72], [3.91, 2.69, 39.86], [5.62, 4.48, 38.08], [3.91, 2.7, 36.27], [5.7, 4.39, 34.45], [3.89, 2.61, 32.64], [5.13, 4.95, 30.99], [0.47, 2.69, 43.39], [2.19, 4.48, 41.72], [0.47, 2.69, 39.86], [2.19, 4.48, 38.08], [0.48, 2.7, 36.27], [2.09, 4.38, 34.47], [0.45, 2.73, 32.53], [2.6, 4.79, 31.0], [3.9, 6.26, 43.39], [-1.24, 8.04, 41.72], [3.91, 6.26, 39.86], [-1.24, 8.04, 38.08], [3.91, 6.26, 36.27], [-1.06, 8.22, 34.38], [3.87, 6.28, 33.04], [5.38, 7.69, 31.05], [0.47, 6.26, 43.39], [2.19, 8.04, 41.72], [0.47, 6.26, 39.86], [2.19, 8.04, 38.08], [0.48, 6.26, 36.27], [2.02, 8.28, 34.33], [0.46, 6.28, 32.64], [2.5, 7.53, 30.97], [3.9, 9.82, 43.39], [-1.24, 11.61, 41.72], [3.91, 9.83, 39.86], [-1.24, 11.61, 38.08], [3.91, 9.83, 36.27], [-1.07, 11.45, 34.39], [3.98, 9.84, 32.56], [-1.49, 12.02, 30.99], [0.47, 9.82, 43.39], [2.19, 11.61, 41.72], [0.47, 9.83, 39.86], [2.19, 11.61, 38.08], [0.48, 9.83, 36.27], [2.02, 11.39, 34.34], [0.49, 9.84, 32.08], [2.49, 12.16, 30.94], [3.9, 13.39, 43.39], [-1.24, 15.18, 41.72], [3.91, 13.39, 39.86], [-1.24, 15.18, 38.08], [3.91, 13.39, 36.27], [-1.1, 15.24, 34.46], [3.88, 13.38, 33.02], [-1.7, 14.81, 31.04], [0.47, 13.39, 43.39], [2.19, 15.18, 41.72], [0.47, 13.39, 39.86], [2.19, 15.18, 38.08], [0.48, 13.39, 36.27], [2.04, 15.24, 34.48], [0.46, 13.38, 32.65], [2.61, 14.96, 31.02]], "relaxed_positions_A": [[3.43, 1.98, 7.01], [3.43, 1.99, 8.91], [3.43, 3.82, 9.98], [1.84, 1.07, 9.98], [5.02, 1.07, 9.98], [5.15, 2.98, 11.34], [1.71, 2.98, 11.33], [-0.0, 5.94, 11.33], [0.0, 2.13, 12.68], [1.58, 4.88, 12.68], [5.28, 4.88, 12.69], [0.0, 3.96, 13.75], [3.43, 1.98, 14.27], [0.0, 3.96, 15.65], [3.43, 1.98, 16.18], [3.43, 3.81, 17.23], [1.85, 1.07, 17.23], [5.02, 1.07, 17.23], [5.15, 2.97, 18.59], [1.72, 2.97, 18.59], [0.0, 5.94, 18.59], [0.0, 2.13, 19.95], [1.59, 4.88, 19.95], [5.28, 4.88, 19.95], [0.0, 3.96, 21.01], [3.43, 1.98, 21.53], [0.0, 3.96, 22.91], [3.43, 1.98, 23.44], [3.48, 3.77, 24.61], [1.84, 1.08, 24.53], [5.03, 1.06, 24.53], [5.21, 2.89, 26.02], [1.78, 2.91, 26.03], [0.02, 5.96, 25.67], [0.06, 2.12, 27.45], [1.63, 5.01, 27.02], [5.47, 4.88, 27.16], [0.21, 5.12, 28.62], [-1.23, 3.39, 30.73], [-0.0, 7.92, 7.01], [0.0, 7.93, 8.91], [0.0, 9.76, 9.98], [5.27, 7.01, 9.98], [1.59, 7.01, 9.98], [1.72, 8.92, 11.34], [5.14, 8.92, 11.33], [3.43, 11.89, 11.33], [3.43, 8.07, 12.68], [-1.85, 10.82, 12.68], [1.84, 10.82, 12.69], [3.43, 9.91, 13.75], [0.0, 7.92, 14.27], [3.43, 9.91, 15.65], [0.0, 7.92, 16.18], [0.0, 9.76, 17.23], [5.28, 7.01, 17.23], [1.59, 7.01, 17.23], [1.72, 8.92, 18.59], [5.15, 8.92, 18.59], [3.43, 11.89, 18.59], [3.43, 8.07, 19.95], [-1.85, 10.82, 19.95], [1.85, 10.82, 19.95], [3.43, 9.91, 21.01], [0.0, 7.92, 21.53], [3.43, 9.91, 22.91], [0.0, 7.92, 23.44], [-0.11, 9.78, 24.45], [5.23, 7.03, 24.4], [1.62, 7.05, 24.36], [1.6, 8.93, 25.79], [5.08, 8.87, 25.85], [3.34, 11.92, 25.9], [3.31, 7.73, 26.77], [-1.99, 10.74, 27.3], [1.42, 11.01, 26.85], [3.73, 10.35, 29.14], [2.22, 7.27, 30.72], [3.43, 13.87, 7.01], [3.43, 13.87, 8.91], [3.43, 15.7, 9.98], [1.84, 12.96, 9.98], [-1.85, 12.96, 9.98], [-1.71, 14.86, 11.34], [1.71, 14.86, 11.33], [3.43, 0.0, 11.33], [0.0, 14.02, 12.68], [1.58, 16.77, 12.68], [-1.59, 16.77, 12.69], [0.0, 15.85, 13.75], [3.43, 13.87, 14.27], [0.0, 15.85, 15.65], [3.43, 13.87, 16.18], [3.43, 15.7, 17.23], [1.85, 12.95, 17.23], [-1.85, 12.95, 17.23], [-1.72, 14.86, 18.59], [1.72, 14.86, 18.59], [0.0, 17.83, 18.59], [0.0, 14.02, 19.95], [1.59, 16.77, 19.95], [-1.59, 16.77, 19.95], [0.0, 15.85, 21.01], [3.43, 13.87, 21.53], [0.0, 15.85, 22.91], [3.43, 13.87, 23.44], [3.43, 15.71, 24.48], [1.81, 12.98, 24.48], [-1.84, 12.95, 24.53], [-1.75, 14.87, 25.99], [1.75, 14.87, 25.89], [3.4, 0.08, 25.92], [0.01, 14.14, 27.36], [1.6, 16.81, 27.2], [-1.74, 16.9, 27.11], [0.59, 15.72, 28.72], [-1.18, 14.17, 30.71], [0.56, 16.01, 42.18], [5.71, -0.04, 40.51], [0.56, 16.01, 38.65], [5.71, -0.03, 36.87], [0.56, 16.01, 35.06], [5.81, -0.01, 33.17], [0.53, 16.05, 31.5], [6.8, 0.03, 28.46], [-2.87, 16.01, 42.18], [2.27, -0.04, 40.51], [-2.87, 16.01, 38.65], [2.28, -0.03, 36.87], [-2.87, 16.01, 35.06], [2.1, -0.09, 33.23], [-2.99, 16.06, 31.2], [2.42, -0.11, 29.32], [3.99, 1.74, 42.18], [5.71, 3.53, 40.51], [3.99, 1.75, 38.65], [5.71, 3.53, 36.87], [3.99, 1.75, 35.06], [5.74, 3.48, 33.28], [3.85, 1.64, 31.49], [3.56, 5.48, 28.35], [0.56, 1.74, 42.18], [2.27, 3.53, 40.51], [0.56, 1.75, 38.65], [2.28, 3.53, 36.87], [0.56, 1.75, 35.06], [2.25, 3.52, 33.22], [0.59, 1.54, 31.1], [2.32, 3.43, 29.49], [3.99, 5.31, 42.18], [-1.16, 7.1, 40.51], [3.99, 5.31, 38.65], [-1.16, 7.1, 36.87], [3.99, 5.31, 35.06], [-1.11, 7.02, 33.25], [4.0, 5.36, 31.33], [6.03, 7.28, 29.66], [0.56, 5.31, 42.18], [2.27, 7.1, 40.51], [0.56, 5.31, 38.65], [2.28, 7.1, 36.87], [0.56, 5.31, 35.06], [2.34, 7.08, 33.38], [0.6, 5.24, 31.41], [3.75, 7.99, 28.9], [3.99, 8.88, 42.18], [-1.16, 10.66, 40.51], [3.99, 8.88, 38.65], [-1.16, 10.66, 36.87], [3.99, 8.88, 35.06], [-1.31, 10.78, 33.32], [4.31, 8.91, 31.5], [-0.67, 10.33, 29.51], [0.56, 8.88, 42.18], [2.27, 10.66, 40.51], [0.56, 8.88, 38.65], [2.28, 10.66, 36.87], [0.56, 8.88, 35.06], [2.52, 10.72, 33.26], [0.71, 9.09, 31.69], [1.61, 11.43, 29.1], [3.99, 12.44, 42.18], [-1.16, 14.23, 40.51], [3.99, 12.45, 38.65], [-1.16, 14.23, 36.87], [3.99, 12.45, 35.06], [-1.37, 14.25, 33.27], [3.83, 12.32, 31.07], [-3.31, 13.8, 27.74], [0.56, 12.44, 42.18], [2.27, 14.23, 40.51], [0.56, 12.45, 38.65], [2.28, 14.23, 36.87], [0.56, 12.45, 35.06], [2.42, 14.25, 33.21], [0.52, 12.4, 31.68], [2.07, 14.05, 29.68]], "largest_force_eV_per_A": 0.043}, "notes_on_the_results": {"warnings": ["The joined cell has rearranged, moving an atom of S in Pd₃P₂S₈ by 3.0 Å and an atom of Zn in YZn by 3.2 Å, and another search could end elsewhere.", "The crystals have begun to react or mix, and the values include that. These atoms have lost at least half of their shortest bonds to their own crystal, and are bonded to the other: 3 P of Pd₃P₂S₈ (from S to Zn), 3 S of Pd₃P₂S₈ (from P to Zn), 3 Zn of YZn (from Y to S) and 1 Zn of YZn (from Y to Pd)."]}, "run_times": ["structure search with the learned potential PET-MAD and D3 (197 atoms): 615 s on 16 vCPUs (AMD EPYC).", "r²SCAN+rVV10 potentials and edges of a bulk crystal in our DFT code (13 atoms): 12 s on 16 vCPUs (Intel Xeon).", "HSE06 band edges of a bulk crystal in our DFT code (13 atoms): 12 s on 16 vCPUs (AMD EPYC).", "r²SCAN+rVV10 relaxation of a slab in our DFT code, 3 runs (117 to 197 atoms): 153 to 3,655 s each on 16 vCPUs (AMD EPYC, Intel Xeon).", "r²SCAN+rVV10 single point of a slab in our DFT code (197 atoms): 339 s on 60 vCPUs (Intel Xeon).", "r²SCAN+rVV10 single point of a slab in our DFT code (117 atoms): 195 s on 16 vCPUs (AMD EPYC).", "r²SCAN+rVV10 relaxation of a slab in our DFT code (80 atoms): 1,071 s on 16 vCPUs (Intel Xeon).", "r²SCAN+rVV10 single point of a slab in our DFT code (80 atoms): 302 s on 16 vCPUs (AMD EPYC)."]}